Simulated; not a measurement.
{"reaction": "Mo(cyclo[CH2CHCHCHCHCHCH])(CO)2 + SiH(OSiH3)3 → MoH(cyclo[CH2CHCHCHCHCHCH])(Si(OSiH3)3)(CO)2", "site": "SiH(OSiH3)3 stands for a hydride. The surface is silica.", "fragment": "Mo(cyclo[CH2CHCHCHCHCHCH])(CO)2 is a fragment of the precursor Mo(cyclo[CH2CHCHCHCHCHCH])(CO)3, and the cost of making it is left out.", "what": "Oxidative addition. It breaks H–Si, and makes Mo–H and Mo–Si.", "about": "In area-selective deposition, unwanted growth often starts at a few sites or flaws of the surface that should stay bare. This is one first reaction at such a site, of a precursor, a fragment of one, an inhibitor, a co-reactant or a by-product. The second reactant is a small molecule that stands for one site of a surface, and its other groups only cap the bonds that would go on into the solid. It's free in the gas, so it lacks the solid's stiffness, crowding and neighbouring sites, and a cap that bends round and binds can set a value or a trend. Each molecule is taken as a monomer, though some dimerise, as many of Al's do. The entropies and rates are those of two free molecules, so they don't give a chance of sticking to a surface. The reaction was listed by rule, so the same pair may react faster in another way, and its molecules may never have been made. A complex may be held by a cap, and needn't be the lowest. Formulas show which atoms were joined at the start, and no multiple bonds.", "method": {"program": "PySCF 2.15.1, in Gaussian basis sets with density fitting. Elements beyond Kr have scalar-relativistic core potentials, and lighter ones no relativity.", "search": "The learned potential OrbMol-v2 searched each molecule's shapes, conformers and spins. It sought the path from random guesses with the bonds half made, and by drawing the free molecules together, and followed each saddle down on both sides. Isomers of one complex are taken to interconvert freely.", "structures": "The lowest few forms of each molecule and the lowest path's saddles were relaxed in ωB97X-D3(BJ), in def2-TZVP with def2-SVP on C and H. So were that path's intermediates, and the reactants' complex and the deepest one where the potential binds them by over 34 kJ/mol, in one whole spin. That functional also gave the harmonic vibrations (by finite differences), the dipoles, the Mayer bond orders and the Hirshfeld charges, whose free atoms are spherical, spin-restricted Hartree–Fock ones.", "energies": "Single points on those structures in def2-TZVPD, with no counterpoise correction. ωB97M-V is the main method, and each molecule has the spin that is lowest in it. Open shells are unrestricted, and so is a singlet saddle, pair's complex or molecule with a partly filled d shell, where ωB97X-D3(BJ) finds that lower. Those states were tested for stability only in that functional, from which the others start. The d⁰ molecules of Cr, Ru and Os were tested too, unless a doubt says otherwise, but are taken as open shells only where all four functionals prefer that by 8 kJ/mol or more, since exact exchange favours it. Other singlet molecules are restricted and untested. r²SCAN has no exact exchange, and usually puts barriers too low. Spin–orbit coupling is left out, but for the levels of free O, OH and halogen atoms, which are from separate first-order PBE0 runs in our DFT code.", "thermal_terms": "Ideal gases at 1 bar, of rigid rotors with unscaled harmonic vibrations, each in one conformer. The entropy of modes under about 100 cm⁻¹ is damped by Grimme's formula. All the methods share these terms.", "rates": "Transition-state theory from the free reactants over each saddle, with Eckart's tunnelling. That is in series with their meeting, as hard spheres 5 Å across, and with the products' parting, by detailed balance with such a meeting (or for a single product, with its falling apart at kT/h). They're forward rates, in the limit of high pressure, with any complex in a steady state. An error of 10 kJ/mol changes one eightfold at 300 °C. The shared entropies' error can be tenfold too, and isn't in the spread."}, "known_errors": ["Against measurements on small molecules, ωB97M-V missed three of our five marks. Its reaction enthalpies are off by 7 kJ/mol on average (8%) in 27 cases with no transition metal, which passed, and by 20 (24%) in 14 with one, which missed. Its 16 rates of abstraction are off threefold on average, which passed. Its 12 other rates are off twentyfold, and their changes between like cases by 106%, which missed. The worst are its only two of transition metals: Ti(NMe2)4 with NH3 is ten million times too slow, for no known reason, and Fe(CO)4 with H2, which changes spin, 20,000 times too fast. Its 20 activation energies are off by 7 kJ/mol (42%), which missed. In that order CCSD(T), which lacks that Ti case, is off by 6%, 16%, elevenfold, eightfold and 21%. Four more cases have no calculated rate. Nearly all the rates are of silanes and germanes, and none is of Mo, W, Ru, Rh or Ir, nor of an exchange between centres, a silylation, an addition to an oxo or a transfer of O.", "In 47 random cases with a rate, most of them small, a separate search from other random starts gave one over ten times higher in 1 (2%), by 300,000 times, and over ten times lower in 2.", "DFT refines only the potential's lowest saddle for a stage, unless that fails. ", "No site's model was checked against a measurement on a surface. So a small difference between two sites may be chance."], "molecules": {"Mo(cyclo[CH2CHCHCHCHCHCH])(CO)2": {"spin": "singlet", "charges_e": ["Mo +0.37"], "dipole_D": 3.88, "symmetry_number": 1}, "SiH(OSiH3)3": {"spin": "singlet", "reacting_bonds": ["H–Si 1.47 Å, order 0.97"], "dipole_D": 0.9, "symmetry_number": 3}, "MoH(cyclo[CH2CHCHCHCHCHCH])(Si(OSiH3)3)(CO)2": {"spin": "singlet", "reacting_bonds": ["Mo–H 1.73 Å, order 0.53", "Mo–Si 2.46 Å, order 0.69"], "charges_e": ["Mo +0.26"], "dipole_D": 5.39, "symmetry_number": 1}}, "the_parted_bond_in_the_product": "H–Si 1.77 Å, order 0.39", "reaction_enthalpy_at_298_K_kJ_mol": {"ωB97M-V": -127.1, "PW6B95-D3(BJ)": -125.2, "PBE0-D3(BJ)": -129.7, "r²SCAN-D4": -122.8, "range": "6.9 kJ/mol, 5% of their mean size", "signs": "agree"}, "of_which_zero_point_kJ_mol": 5.8, "reaction_entropy_at_298_K_J_mol_K": -210.6, "ωB97M-V_reaction_free_energy_at_1_bar_kJ_mol": {"100 °C": -48.2, "200 °C": -27.0, "300 °C": -6.0, "400 °C": 14.9}, "paths": [{"whole_spin": "singlet", "tries": 100, "path": "The lowest found. A lower one may exist.", "stages": [{"no_barrier": "On the potential the free reactants can fall together into the product with no barrier. ωB97X-D3(BJ) single points at 23 places on that approach, from +56 to -138 kJ/mol over those molecules in their lowest spins, show none over 4 kJ/mol, though one between two of them wouldn't show, and that functional and basis tend to bind more than ωB97M-V does."}], "lowest_complexes_found": [{"what": "the reactants' complex", "enthalpy_over_the_free_reactants_at_298_K_kJ_mol": {"ωB97M-V": -84.4, "PW6B95-D3(BJ)": -88.4, "PBE0-D3(BJ)": -81.6, "r²SCAN-D4": -81.6, "range": "6.8 kJ/mol, 8% of their mean size", "signs": "agree"}, "entropy_at_298_K_J_mol_K": -213.1, "parting": ["H–Si 1.46 Å, order 0.98"], "forming": ["Mo–H 3.31 Å, order 0.00", "Mo–Si 3.28 Å, order 0.03"], "other_bonds_between_the_two": ["Mo–O 2.31 Å, order 0.14"], "charge_on_the_first_reactants_atoms_e": -0.04}]}], "rates": {"no_saddle": "The methods enter only by the reaction's free energy, so their agreement says nothing of the rate's error.", "°C": [100, 200, 300, 400], "log10_rate_constant_cm3_per_molecule_and_s": {"hard spheres": [-9.7, -9.6, -9.6, -9.5]}, "ωB97M-V_log10_chance_per_collision": [0.0, 0.0, 0.0, 0.0], "ωB97M-V_limited_at_300_°C_by": "the reactants' meeting, so this is only a ceiling, and the need to line up can make the real rate far lower"}, "notes_on_the_results": {"doubts": ["In the product the parted bond is only 0.30 Å longer than it was, so some of it remains, as a bridge or as in a σ complex."]}, "run_times": ["search over shapes, conformers and spins, with the learned potential OrbMol-v2, 2 runs (17 to 20 atoms): 73 to 135 s each on 4 vCPUs (AMD EPYC, Intel Xeon).", "ωB97X-D3(BJ) relaxations and vibrations, and single points in four functionals, in PySCF, 2 runs (17 to 20 atoms): 1,118 to 4,567 s each on 8 vCPUs (AMD EPYC).", "search over shapes, conformers and spins, with the learned potential OrbMol-v2 (37 atoms): 352 s on 16 vCPUs (Intel Xeon).", "ωB97X-D3(BJ) relaxations and vibrations, and single points in four functionals, in PySCF (37 atoms): 18,253 s on 32 vCPUs (Intel Xeon).", "search for a reaction's path, with the learned potential OrbMol-v2 (37 atoms): 2,483 s on 16 vCPUs (AMD EPYC).", "ωB97X-D3(BJ) single points along a path, in PySCF (37 atoms): 6,311 s on 32 vCPUs (AMD EPYC).", "ωB97X-D3(BJ) relaxation of a complex, its vibrations, and single points in four functionals, in PySCF (37 atoms): 15,679 s on 32 vCPUs (Intel Xeon)."]}